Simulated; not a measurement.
{"material": "Fd-3m LaNi₂(110) on F-43m AlAs(110)", "family": "metals on semiconductors and insulators", "design": {"substrate": "AlAs", "film": "LaNi2", "fit": 1}, "method": "One abrupt interface between two stoichiometric slabs in vacuum, at 0 K, with the film strained to the substrate. Indices are on the axes of each space group's standard setting. Each crystal was relaxed beforehand in r²SCAN+rVV10 in VASP. The learned potential PET-MAD ranked its faces and endings, and with D3 chose the arrangement, and but for magnetic metals and some other magnets set the film's thinning and inner displacements and each slab's far face, which DFT holds as they are. r²SCAN+rVV10 in our DFT code (PAW, 480 eV, dipole correction) relaxed up to 6 Å on each side of the interface, and the same atoms of each slab alone, for up to three pairs of endings. The values are those of the pair with the highest work of separation less the cost of its two cuts, which is the potential's less what the bare slabs gain in DFT. Band edges are those of the unstrained bulk crystals in HSE06, plus any spin–orbit shift from r²SCAN in VASP, lined up by the atoms' potentials in each slab's middle, and followed to the interface along any field there.", "check_against_measurements": {"summary": "The barriers were compared with published measurements on 249 pairs, whatever face was measured and with a pair's two barriers related by its measured gap, and were 0.45 eV off for electrons and 0.53 for holes (root mean square), with the largest misses on wide gaps. Their differences between two substrates under one metal beat predicting none, though for electrons only narrowly without the gaps of over 5 eV, but those between two metals on one substrate didn't: they were 0.44 eV off against 0.38, though 70% of those measured at 0.2 eV or more had the right sign. The works were compared with those of 62 pairs, mostly from liquid drops on ceramics or glass and then raised by 28% (the median by which the solid metals' calculated surface energies exceed their liquids' measured surface tensions), and were 0.76 J/m² too high on average, most of all on nitrides, SiC and diamond, and their differences were worse than predicting none (1.04 against 0.54 J/m²). The dipole is unchecked. Where two metals' barriers were calculated to differ by 0.65 eV or more, the measured difference was typically a third of that, so a ranking of metals is the calculation's, and may not hold in real contacts. The 25 electron barriers that were calculated at 0.6 eV or less, with 1.5 eV or more for holes, were 0.5 eV too low on average. About a fifth of the library was added after this comparison: most of its magnets, ordered alloys and semimetals, every crystal of over 24 atoms, and those with Pr, Nd or a noble gas. Eleven electron barriers with those metals, seven of them Cr's, were then 0.77 eV off, or 0.43 without Cr on BN, which was 2.2 eV too low. Three more were stopped unfinished.", "properties": {"electron barrier": {"bar": "missed, with an error in a change of substrate of 0.63 eV, against a bar of 0.40 and 1.31 for predicting no change", "least_change_taken_as_resolved": "0.65 eV"}, "hole barrier": {"bar": "missed, with an error in a change of substrate of 0.80 eV, against a bar of 0.40 and 1.71 for predicting no change", "least_change_taken_as_resolved": "0.8 eV"}}, "failed": {"a barrier's change between two metals on one substrate": "an error of 0.44 eV, against a bar of 0.40 and 0.38 for predicting no change", "work of separation": "an error in a change of 1.04 J/m², against a bar of 0.45 and 0.54 for predicting no change"}}, "known_limit": "Against measurements of liquid metals on crystals with a gap, this method's works of separation did worse than predicting no change. They are those of ideal, clean faces, and can be many times the measured ones, above all on diamond, SiC and nitrides. Our DFT code often warns that a k-mesh, which is shifted off Γ, lacks the crystal's symmetry. For 107 bulk crystals with that warning, the HSE06 gaps were within 0.1 eV of VASP's. Its effect on the slabs is untested.", "warnings": ["Nothing tests how far the two crystals would react in time, or whether this interface could be grown. Other faces, endings or oxygen contents can give very different values."], "caution": "Some of these results are doubtful; see the notes after them.", "substrate": {"formula": "AlAs", "space_group": "F-43m", "lattice_lengths_A": [5.667, 5.667, 5.667], "face": "(110)", "cells_in_the_ending": 1, "outer_planes_before_relaxing": "AlAs, AlAs at 2.0 Å", "on_the_relaxed_bare_face": "each element's outermost atom lies at a depth of 0.0 Å for As and 0.7 Å for Al", "hse06_gap_eV": 1.98, "r2scan_rvv10_gap_without_spin_orbit_coupling_eV": 1.76, "spin_orbit_coupling_included": true, "bare_ionisation_energy_eV": 5.74, "bare_electron_affinity_eV": 3.76}, "film": {"formula": "LaNi2", "space_group": "Fd-3m", "lattice_lengths_A": [7.277, 7.277, 7.277], "face": "(110)", "cells_in_the_ending": 1, "outer_planes_before_relaxing": "Ni₂, La₂Ni₂ at 1.3 Å, Ni₂ at 2.6 Å", "on_the_relaxed_bare_face": "each element's outermost atom lies at a depth of 0.0 Å for La and 1.3 Å for Ni", "note": "The lattice lengths are the unstrained crystal's, and the bare levels the strained film's.", "bare_work_function_eV": 2.63}, "fit": "2 cells of LaNi₂(110) on 3 of AlAs(110), with [001] along [1-1-2], in 68.1 Å² and 114 atoms; the film is strained by −4.6% and −4.6% in the plane and +6.4% along its normal", "values": {"electron_barrier_eV": 0.86, "hole_barrier_eV": 1.12, "work_of_separation_J_per_m2": 1.93, "shortest_distance_across_A": 2.3, "interface_dipole_eV": -1.99}, "standard_errors": {}, "definitions": {"electron_barrier_eV": "The substrate's conduction edge less the Fermi level.", "hole_barrier_eV": "The Fermi level less the substrate's valence edge.", "work_of_separation_J_per_m2": "The energy to part the interface into two relaxed slabs, with the film still strained.", "shortest_distance_across_A": "The shortest distance between an atom of the substrate and one of the film.", "interface_dipole_eV": "How far joining raises the film's levels against the substrate's, from where a common vacuum level puts them."}, "search": ["the learned potential PET-MAD, with D3's dispersion, relaxed 32 placings of 2 pairs of endings, and has a work of separation of 2.00 J/m² for this one", "AlAs ends, before relaxing and in one cell of its face, in AlAs, AlAs at 2.0 Å", "LaNi₂ ends, before relaxing and in one cell of its face, in Ni₂, La₂Ni₂ at 1.3 Å, Ni₂ at 2.6 Å"], "other_endings": ["in the same DFT with LaNi₂ ending in La₂Ni₂, Ni₂ at 1.3 Å, La₂Ni₂ at 2.6 Å, which ranks 0.48 J/m² behind: electron barrier 0.76 eV, hole barrier 1.22 eV, dipole −1.79 eV and work of separation 1.50 J/m², with a bare work function of 2.73 eV for LaNi₂ and Ni–As nearest across (its joined cell's furthest atom, of La, moved 1.92 Å; less sure, for a rearranged joined cell and a rearranged bare slab)"], "bonding": "shortest distance across 2.30 Å (Ni–As, the film's atom first); contacts within 1.17 times their covalent radii and 0.7 Å of both atoms' shortest: Ni–As 5.9 per nm² at 2.30–2.66 Å, Ni–Al 7.3 per nm² at 2.41–2.53 Å, La–As 5.9 per nm² at 2.94–3.18 Å, La–Al 2.9 per nm² at 3.12–3.44 Å", "structure": {"cell_A": [[4.007, 5.667, 0.0], [-8.015, 5.667, 0.0], [0.0, 0.0, 44.8]], "symbols": "Al As Al As Al As Al As Al As Al As Al As Al As Al As Al As Al As Al As Al As Al As Al As Al As Al As Al As Al As Al As Al As Al As Al As Al As Al As Al As Al As La La Ni Ni Ni Ni La La Ni Ni Ni Ni La La Ni Ni Ni Ni La La Ni Ni Ni Ni La La Ni Ni Ni Ni La La Ni Ni Ni Ni La La Ni Ni Ni Ni La La Ni Ni Ni Ni La La Ni Ni Ni Ni La La Ni Ni Ni Ni", "substrate_atoms": 54, "positions_from_the_learned_potential_A": [[-4.01, 5.24, 7.94], [-2.01, 9.75, 7.26], [-2.0, 8.52, 9.38], [-4.01, 7.09, 9.49], [-4.01, 5.65, 11.5], [-2.0, 9.89, 11.46], [-2.0, 8.5, 13.48], [-4.01, 7.08, 13.48], [-4.01, 5.67, 15.48], [-6.01, 4.25, 15.48], [-2.0, 8.5, 17.49], [-4.01, 7.08, 17.49], [-4.01, 5.67, 19.47], [-6.03, 4.27, 19.44], [-2.0, 8.51, 21.39], [-3.97, 6.96, 21.59], [-4.04, 5.04, 23.35], [-6.37, 4.62, 23.09], [-4.01, 10.91, 7.94], [2.0, 4.08, 7.26], [2.0, 2.85, 9.38], [-0.0, 1.43, 9.49], [-4.01, 11.32, 11.5], [2.0, 4.22, 11.46], [2.0, 2.83, 13.48], [0.0, 1.42, 13.48], [0.0, 0.0, 15.48], [2.0, 4.25, 15.48], [2.0, 2.83, 17.49], [0.0, 1.42, 17.49], [3.96, 5.65, 19.47], [1.99, 4.2, 19.52], [-6.08, 8.34, 21.45], [-0.12, 1.36, 21.46], [3.39, 5.88, 23.66], [1.75, 4.05, 23.42], [-0.0, 5.24, 7.94], [-2.01, 4.08, 7.26], [-2.0, 2.85, 9.38], [-0.0, 7.09, 9.49], [0.0, 5.65, 11.5], [-2.0, 4.22, 11.46], [-2.0, 2.83, 13.48], [-0.0, 7.08, 13.48], [-0.0, 5.67, 15.48], [-2.0, 4.25, 15.48], [-2.0, 2.83, 17.49], [0.0, 7.08, 17.49], [0.05, 5.72, 19.54], [-1.97, 4.35, 19.45], [-1.94, 2.94, 21.39], [0.05, 7.19, 21.57], [0.63, 6.46, 23.91], [-1.81, 3.98, 23.67], [0.25, 4.24, 37.54], [-3.17, 3.66, 37.54], [-1.47, 8.2, 36.88], [0.54, 6.79, 36.88], [-1.57, 5.93, 35.95], [-1.36, 1.97, 35.94], [0.12, 8.31, 34.45], [0.96, 5.25, 34.45], [-1.47, 3.95, 34.57], [-3.47, 5.37, 34.57], [-1.46, 1.83, 33.09], [-1.47, 6.07, 33.08], [0.07, 4.01, 31.75], [-3.01, 3.9, 31.76], [-1.46, 8.21, 31.75], [0.54, 6.78, 31.75], [-1.46, 6.08, 30.43], [-1.48, 1.81, 30.4], [-0.01, 8.21, 29.08], [1.03, 5.32, 28.98], [-1.46, 3.94, 29.09], [-3.48, 5.29, 29.2], [-1.42, 1.98, 27.67], [-1.43, 5.95, 27.75], [0.15, 4.02, 26.08], [-3.15, 4.19, 26.37], [-1.42, 8.13, 26.57], [0.59, 6.81, 26.4], [-1.35, 6.05, 25.2], [-1.56, 1.92, 25.11], [-3.76, 7.07, 37.54], [-7.18, 6.49, 37.54], [2.54, 5.37, 36.88], [-3.47, 9.62, 36.88], [-5.58, 8.76, 35.95], [-5.37, 4.8, 35.94], [-3.89, 11.14, 34.45], [-3.04, 8.09, 34.45], [-5.47, 6.79, 34.57], [0.54, 2.53, 34.57], [-5.47, 4.67, 33.09], [-5.48, 8.9, 33.08], [-3.93, 6.84, 31.75], [-7.02, 6.73, 31.76], [2.54, 5.37, 31.75], [-3.47, 9.61, 31.75], [-5.46, 8.92, 30.42], [-5.53, 4.6, 30.42], [-3.9, 11.1, 28.99], [-3.25, 7.83, 28.56], [-5.55, 6.76, 29.12], [0.53, 2.55, 29.03], [-5.41, 4.69, 27.83], [-5.54, 8.95, 27.77], [-3.17, 7.84, 24.51], [-6.51, 6.75, 26.06], [2.76, 5.6, 26.34], [-3.39, 9.71, 26.65], [-5.24, 9.11, 25.37], [-5.49, 4.54, 25.27]], "relaxed_positions_A": [[-4.01, 5.24, 7.94], [-2.01, 9.75, 7.26], [-2.0, 8.52, 9.38], [-4.01, 7.09, 9.49], [-4.01, 5.65, 11.5], [-2.0, 9.89, 11.46], [-2.0, 8.5, 13.48], [-4.01, 7.08, 13.48], [-4.01, 5.67, 15.48], [-6.01, 4.25, 15.48], [-2.0, 8.5, 17.49], [-4.01, 7.08, 17.49], [-3.99, 5.67, 19.49], [-6.01, 4.26, 19.45], [-1.98, 8.5, 21.41], [-3.93, 6.95, 21.59], [-4.01, 5.12, 23.43], [-6.32, 4.63, 23.08], [-4.01, 10.91, 7.94], [2.0, 4.08, 7.26], [2.0, 2.85, 9.38], [-0.0, 1.43, 9.49], [-4.01, 11.32, 11.5], [2.0, 4.22, 11.46], [2.0, 2.83, 13.48], [0.0, 1.42, 13.48], [0.0, 0.0, 15.48], [2.0, 4.25, 15.48], [2.0, 2.83, 17.49], [0.0, 1.42, 17.49], [3.98, 5.64, 19.46], [2.01, 4.2, 19.5], [-6.02, 8.36, 21.45], [-0.06, 1.39, 21.42], [3.48, 5.93, 23.62], [1.81, 4.13, 23.39], [-0.0, 5.24, 7.94], [-2.01, 4.08, 7.26], [-2.0, 2.85, 9.38], [-0.0, 7.09, 9.49], [0.0, 5.65, 11.5], [-2.0, 4.22, 11.46], [-2.0, 2.83, 13.48], [0.0, 7.08, 13.48], [0.0, 5.67, 15.48], [-2.0, 4.25, 15.48], [-2.0, 2.83, 17.49], [0.0, 7.08, 17.49], [0.06, 5.71, 19.54], [-1.96, 4.33, 19.44], [-1.93, 2.93, 21.4], [0.07, 7.17, 21.54], [0.62, 6.47, 23.9], [-1.88, 3.9, 23.69], [0.24, 4.26, 37.62], [-3.18, 3.68, 37.62], [-1.48, 8.22, 36.96], [0.53, 6.8, 36.96], [-1.58, 5.94, 36.03], [-1.37, 1.99, 36.02], [0.11, 8.32, 34.53], [0.96, 5.27, 34.53], [-1.48, 3.97, 34.65], [-3.48, 5.38, 34.65], [-1.47, 1.85, 33.17], [-1.48, 6.08, 33.16], [0.06, 4.02, 31.83], [-3.02, 3.91, 31.83], [-1.47, 8.22, 31.83], [0.53, 6.8, 31.83], [-1.48, 6.08, 30.5], [-1.49, 1.83, 30.48], [0.0, 8.22, 29.13], [0.97, 5.28, 29.0], [-1.49, 3.94, 29.16], [-3.5, 5.29, 29.23], [-1.46, 2.0, 27.73], [-1.48, 5.95, 27.81], [0.09, 4.01, 26.02], [-3.17, 4.1, 26.38], [-1.47, 8.09, 26.58], [0.52, 6.78, 26.41], [-1.43, 6.07, 25.17], [-1.55, 1.81, 25.15], [-3.77, 7.09, 37.62], [-7.19, 6.51, 37.62], [2.53, 5.39, 36.96], [-3.48, 9.64, 36.96], [-5.59, 8.78, 36.03], [-5.38, 4.82, 36.02], [-3.9, 11.16, 34.53], [-3.05, 8.11, 34.53], [-5.48, 6.8, 34.65], [0.53, 2.55, 34.65], [-5.48, 4.69, 33.17], [-5.49, 8.92, 33.16], [-3.94, 6.86, 31.83], [-7.03, 6.75, 31.83], [2.53, 5.39, 31.83], [-3.48, 9.63, 31.83], [-5.48, 8.95, 30.49], [-5.55, 4.6, 30.48], [-3.93, 11.16, 29.05], [-3.22, 7.88, 28.72], [-5.55, 6.77, 29.17], [0.51, 2.56, 29.09], [-5.44, 4.69, 27.88], [-5.55, 8.95, 27.83], [-3.3, 7.95, 24.54], [-6.54, 6.76, 26.1], [2.73, 5.59, 26.5], [-3.44, 9.7, 26.72], [-5.32, 9.2, 25.42], [-5.53, 4.56, 25.33]], "largest_force_eV_per_A": 0.075}, "notes_on_the_results": {"warnings": ["The joined cell has rearranged, moving an atom of La in LaNi₂ by 2.2 Å, and another search could end elsewhere.", "The crystals have begun to react or mix, and the values include that. These atoms have lost at least half of their shortest bonds to their own crystal, and are bonded to the other: 1 La of LaNi₂ (from Ni to As).", "Alone, the slab of LaNi₂ has rearranged, moving an atom of La by 3.0 Å. Its bare levels are that slab's, and the work is measured against it."]}, "run_times": ["structure search with the learned potential PET-MAD and D3 (114 atoms): 393 s on 16 vCPUs (AMD EPYC).", "r²SCAN+rVV10 potentials and edges of a bulk crystal in our DFT code (2 atoms): 4 s on 16 vCPUs (AMD EPYC).", "HSE06 band edges of a bulk crystal in our DFT code (2 atoms): 6 s on 16 vCPUs (AMD EPYC).", "r²SCAN+rVV10 relaxation of a slab in our DFT code, 3 runs (54 to 114 atoms): 46 to 252 s each on 16 vCPUs (AMD EPYC, Intel Xeon).", "r²SCAN+rVV10 single point of a slab in our DFT code, 3 runs (54 to 114 atoms): 47 to 469 s each on 16 vCPUs (AMD EPYC, Intel Xeon).", "r²SCAN+rVV10 relaxation of a slab in our DFT code, 2 runs (60 atoms): 246 to 289 s each on 16 vCPUs (AMD EPYC).", "r²SCAN+rVV10 single point of a slab in our DFT code, 2 runs (60 atoms): 544 to 715 s each on 16 vCPUs (AMD EPYC, Intel Xeon)."]}